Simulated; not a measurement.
{"material": "P4/mbm Ta₃B₂(100) on P-4m2 AlInAs₂(100) [zincblende (110)]", "family": "metals on semiconductors and insulators", "design": {"substrate": "AlInAs2", "film": "Ta3B2", "fit": 1}, "method": "One abrupt interface between two stoichiometric slabs in vacuum, at 0 K, with the film strained to the substrate. Indices are on the axes of each space group's standard setting. Each crystal was relaxed beforehand in r²SCAN+rVV10 in VASP. The learned potential PET-MAD ranked its faces and endings, and with D3 chose the arrangement, and but for magnetic metals and some other magnets set the film's thinning and inner displacements and each slab's far face, which DFT holds as they are. r²SCAN+rVV10 in our DFT code (PAW, 480 eV, dipole correction) relaxed up to 6 Å on each side of the interface, and the same atoms of each slab alone, for up to three pairs of endings. The values are those of the pair with the highest work of separation less the cost of its two cuts, which is the potential's less what the bare slabs gain in DFT. Band edges are those of the unstrained bulk crystals in HSE06, plus any spin–orbit shift from r²SCAN in VASP, lined up by the atoms' potentials in each slab's middle, and followed to the interface along any field there.", "check_against_measurements": {"summary": "The barriers were compared with published measurements on 249 pairs, whatever face was measured and with a pair's two barriers related by its measured gap, and were 0.45 eV off for electrons and 0.53 for holes (root mean square), with the largest misses on wide gaps. Their differences between two substrates under one metal beat predicting none, though for electrons only narrowly without the gaps of over 5 eV, but those between two metals on one substrate didn't: they were 0.44 eV off against 0.38, though 70% of those measured at 0.2 eV or more had the right sign. The works were compared with those of 62 pairs, mostly from liquid drops on ceramics or glass and then raised by 28% (the median by which the solid metals' calculated surface energies exceed their liquids' measured surface tensions), and were 0.76 J/m² too high on average, most of all on nitrides, SiC and diamond, and their differences were worse than predicting none (1.04 against 0.54 J/m²). The dipole is unchecked. Where two metals' barriers were calculated to differ by 0.65 eV or more, the measured difference was typically a third of that, so a ranking of metals is the calculation's, and may not hold in real contacts. The 25 electron barriers that were calculated at 0.6 eV or less, with 1.5 eV or more for holes, were 0.5 eV too low on average. About a fifth of the library was added after this comparison: most of its magnets, ordered alloys and semimetals, every crystal of over 24 atoms, and those with Pr, Nd or a noble gas. Eleven electron barriers with those metals, seven of them Cr's, were then 0.77 eV off, or 0.43 without Cr on BN, which was 2.2 eV too low. Three more were stopped unfinished.", "properties": {"electron barrier": {"bar": "missed, with an error in a change of substrate of 0.63 eV, against a bar of 0.40 and 1.31 for predicting no change", "least_change_taken_as_resolved": "0.65 eV"}, "hole barrier": {"bar": "missed, with an error in a change of substrate of 0.80 eV, against a bar of 0.40 and 1.71 for predicting no change", "least_change_taken_as_resolved": "0.8 eV"}}, "failed": {"a barrier's change between two metals on one substrate": "an error of 0.44 eV, against a bar of 0.40 and 0.38 for predicting no change", "work of separation": "an error in a change of 1.04 J/m², against a bar of 0.45 and 0.54 for predicting no change"}}, "known_limit": "Against measurements of liquid metals on crystals with a gap, this method's works of separation did worse than predicting no change. They are those of ideal, clean faces, and can be many times the measured ones, above all on diamond, SiC and nitrides.", "warnings": ["Under this face, AlInAs₂'s ordered cell has planes with unlike shares of In and Al, where a random alloy's are alike. So its bare levels and the values belong to this ordering and ending, and needn't be the alloy's.", "AlInAs₂ is a small ordered cell, which stands for a crystal whose mixed atoms are usually disordered. Its gap and band edges may differ from a random one's by a few tenths of an eV.", "Nothing tests how far the two crystals would react in time, or whether this interface could be grown. Other faces, endings or oxygen contents can give very different values."], "substrate": {"formula": "AlInAs2", "space_group": "P-4m2", "lattice_lengths_A": [4.14, 4.14, 5.898], "face": "(100)", "cells_in_the_ending": 1, "outer_planes_before_relaxing": "AlAs, InAs at 2.1 Å", "on_the_relaxed_bare_face": "each element's outermost atom lies at a depth of 0.0 Å for As, 0.8 Å for Al and 2.2 Å for In", "hse06_gap_eV": 1.4, "r2scan_rvv10_gap_without_spin_orbit_coupling_eV": 1.22, "spin_orbit_coupling_included": true, "bare_ionisation_energy_eV": 5.45, "bare_electron_affinity_eV": 4.05}, "film": {"formula": "Ta3B2", "space_group": "P4/mbm", "lattice_lengths_A": [6.169, 6.169, 3.28], "face": "(100)", "cells_in_the_ending": 1, "outer_planes_before_relaxing": "Ta, B at 0.4 Å, Ta at 1.1 Å, B at 1.8 Å", "on_the_relaxed_bare_face": "each element's outermost atom lies at a depth of 0.0 Å for Ta and 0.5 Å for B", "note": "The lattice lengths are the unstrained crystal's, and the bare levels the strained film's.", "bare_work_function_eV": 4.2}, "fit": "5 cells of Ta₃B₂(100) on 4 of AlInAs₂(100), with [010] along [001], in 97.7 Å² and 196 atoms; the film is strained by +1.0% and −4.4% in the plane and +0.7% along its normal", "values": {"electron_barrier_eV": 0.39, "hole_barrier_eV": 1.01, "work_of_separation_J_per_m2": 2.77, "shortest_distance_across_A": 2.14, "interface_dipole_eV": -0.24}, "standard_errors": {}, "definitions": {"electron_barrier_eV": "The substrate's conduction edge less the Fermi level.", "hole_barrier_eV": "The Fermi level less the substrate's valence edge.", "work_of_separation_J_per_m2": "The energy to part the interface into two relaxed slabs, with the film still strained.", "shortest_distance_across_A": "The shortest distance between an atom of the substrate and one of the film.", "interface_dipole_eV": "How far joining raises the film's levels against the substrate's, from where a common vacuum level puts them."}, "search": ["the learned potential PET-MAD, with D3's dispersion, relaxed 96 placings of 6 pairs of endings, and has a work of separation of 2.94 J/m² for this one", "AlInAs₂ ends, before relaxing and in one cell of its face, in AlAs, InAs at 2.1 Å", "Ta₃B₂ ends, before relaxing and in one cell of its face, in Ta, B at 0.4 Å, Ta at 1.1 Å, B at 1.8 Å", "AlInAs₂'s indices are on its ordered cell's axes, and its (100) is the (110) face of its parent zincblende"], "other_endings": ["in the same DFT with Ta₃B₂ ending in Ta, B at 0.7 Å, Ta at 1.1 Å, Ta at 2.0 Å, which ranks 0.24 J/m² behind: electron barrier 0.22 eV, hole barrier 1.18 eV, dipole −0.74 eV and work of separation 2.85 J/m², with a bare work function of 3.53 eV for Ta₃B₂ and B–As nearest across (its joined cell's furthest atom, of As, moved 1.56 Å; less sure, for a rearranged joined cell)", "in the same DFT with AlInAs₂ ending in InAs, AlAs at 2.1 Å, which ranks 0.33 J/m² behind: electron barrier 0.24 eV, hole barrier 1.16 eV, dipole +0.02 eV and work of separation 2.44 J/m², with a bare ionisation energy of 5.33 eV for AlInAs₂ and B–In nearest across (its joined cell's furthest atom, of In, moved 0.53 Å)"], "bonding": "shortest distance across 2.14 Å (B–Al, the film's atom first); contacts within 1.17 times their covalent radii and 0.7 Å of both atoms' shortest: B–Al 5.1 per nm² at 2.14–2.32 Å, Ta–As 12.3 per nm² at 2.61–2.93 Å, Ta–Al 11.3 per nm² at 2.69–3.01 Å, Ta–In 2.0 per nm² at 3.29 Å", "structure": {"cell_A": [[0.0, 5.898, 0.0], [-16.559, 0.0, 0.0], [0.0, 0.0, 50.4]], "symbols": "In As Al As In As Al As In As Al As In As Al As In As Al As In As Al As In As Al As In As Al As In As Al As In As Al As In As Al As In As Al As In As Al As In As Al As In As Al As In As Al As In As Al As In As Al As In As Al As In As Al As In As Al As In As Al As In As Al As In As Al As Ta B Ta B Ta Ta B Ta B Ta Ta B Ta B Ta Ta B Ta B Ta Ta B Ta B Ta Ta B Ta B Ta Ta B Ta B Ta Ta B Ta B Ta Ta B Ta B Ta Ta B Ta B Ta Ta B Ta B Ta Ta B Ta B Ta Ta B Ta B Ta Ta B Ta B Ta Ta B Ta B Ta Ta B Ta B Ta Ta B Ta B Ta Ta B Ta B Ta Ta B Ta B Ta Ta B Ta B Ta", "substrate_atoms": 96, "positions_from_the_learned_potential_A": [[-12.42, 5.46, 8.14], [-10.35, 4.08, 7.49], [-10.35, 2.95, 9.67], [-12.42, 1.6, 9.74], [-12.42, 5.88, 11.83], [-10.35, 4.27, 11.79], [-10.35, 2.95, 13.88], [-12.42, 1.6, 13.88], [-12.42, 0.0, 15.95], [-10.35, 4.3, 15.95], [-10.35, 2.95, 18.02], [-12.42, 1.6, 18.02], [-12.42, 0.0, 20.09], [-10.35, 4.3, 20.09], [-10.35, 2.95, 22.16], [-12.42, 1.6, 22.16], [-12.42, 0.0, 24.23], [-10.35, 4.3, 24.23], [-10.37, 2.99, 26.32], [-12.38, 1.6, 26.35], [-12.35, 0.12, 28.51], [-10.35, 4.24, 28.52], [-9.68, 3.39, 30.85], [-12.55, 2.19, 30.35], [-8.28, 5.46, 8.14], [-6.21, 4.08, 7.49], [-6.21, 2.95, 9.67], [-8.28, 1.6, 9.74], [-8.28, 5.88, 11.83], [-6.21, 4.27, 11.79], [-6.21, 2.95, 13.88], [-8.28, 1.6, 13.88], [-8.28, 0.0, 15.95], [-6.21, 4.3, 15.95], [-6.21, 2.95, 18.02], [-8.28, 1.6, 18.02], [-8.28, 0.0, 20.09], [-6.21, 4.3, 20.09], [-6.21, 2.95, 22.16], [-8.28, 1.6, 22.16], [-8.28, 0.0, 24.23], [-6.21, 4.3, 24.23], [-6.21, 2.9, 26.27], [-8.31, 1.63, 26.25], [-8.27, 5.7, 28.07], [-6.21, 4.17, 28.39], [-6.22, 3.43, 30.83], [-8.0, 1.58, 30.01], [-4.14, 5.46, 8.14], [-2.07, 4.08, 7.49], [-2.07, 2.95, 9.67], [-4.14, 1.6, 9.74], [-4.14, 5.88, 11.83], [-2.07, 4.27, 11.79], [-2.07, 2.95, 13.88], [-4.14, 1.6, 13.88], [-4.14, 0.0, 15.95], [-2.07, 4.3, 15.95], [-2.07, 2.95, 18.02], [-4.14, 1.6, 18.02], [-4.14, 0.0, 20.09], [-2.07, 4.3, 20.09], [-2.07, 2.95, 22.16], [-4.14, 1.6, 22.16], [-4.14, 0.0, 24.23], [-2.07, 4.3, 24.23], [-2.06, 2.99, 26.32], [-4.12, 1.63, 26.25], [-4.16, 5.7, 28.08], [-2.08, 4.23, 28.52], [-2.76, 3.39, 30.85], [-4.45, 1.58, 30.01], [-0.0, 5.46, 8.14], [-14.49, 4.08, 7.49], [-14.49, 2.95, 9.67], [-16.56, 1.6, 9.74], [-16.55, 5.88, 11.83], [-14.49, 4.27, 11.79], [-14.49, 2.95, 13.88], [0.0, 1.6, 13.88], [0.0, 0.0, 15.95], [-14.49, 4.3, 15.95], [-14.49, 2.95, 18.02], [0.0, 1.6, 18.02], [0.0, 0.0, 20.09], [-14.49, 4.3, 20.09], [-14.49, 2.95, 22.16], [0.0, 1.6, 22.16], [0.0, 0.0, 24.23], [-14.49, 4.3, 24.23], [-14.49, 2.89, 26.23], [-0.04, 1.6, 26.35], [-0.09, 0.12, 28.51], [-14.5, 4.6, 27.97], [-14.5, 3.77, 30.19], [-16.45, 2.19, 30.35], [-16.16, 2.95, 42.91], [-14.5, 1.49, 42.42], [-14.5, 5.06, 42.13], [-14.5, 2.81, 41.23], [-16.16, 1.04, 40.81], [-16.16, 4.01, 39.98], [-14.5, 5.7, 39.52], [-14.5, 2.11, 38.85], [-14.5, 4.4, 38.21], [-16.16, 0.2, 37.76], [-16.16, 3.15, 36.86], [-14.5, 1.45, 36.42], [-14.5, 5.05, 35.78], [-14.5, 2.73, 35.08], [-16.15, 1.05, 34.64], [-16.16, 3.98, 33.83], [-14.5, 5.72, 33.38], [-14.5, 2.06, 32.44], [-14.5, 4.4, 32.22], [-16.18, 5.88, 31.71], [-2.91, 2.95, 42.91], [-1.26, 1.49, 42.42], [-1.26, 5.06, 42.13], [-1.26, 2.81, 41.23], [-2.91, 1.04, 40.81], [-2.91, 4.01, 39.98], [-1.25, 5.7, 39.52], [-1.26, 2.11, 38.85], [-1.25, 4.4, 38.21], [-2.91, 0.2, 37.76], [-2.91, 3.15, 36.86], [-1.25, 1.45, 36.43], [-1.26, 5.05, 35.78], [-1.26, 2.73, 35.1], [-2.91, 1.06, 34.67], [-2.93, 4.0, 33.81], [-1.27, 5.74, 33.41], [-1.21, 2.1, 32.61], [-1.3, 4.45, 32.21], [-2.9, 0.17, 31.65], [-6.22, 2.95, 42.91], [-4.57, 1.49, 42.42], [-4.57, 5.06, 42.13], [-4.57, 2.81, 41.23], [-6.22, 1.04, 40.81], [-6.22, 4.01, 39.98], [-4.57, 5.7, 39.52], [-4.57, 2.11, 38.85], [-4.57, 4.4, 38.21], [-6.22, 0.2, 37.76], [-6.22, 3.15, 36.86], [-4.57, 1.46, 36.43], [-4.58, 5.06, 35.76], [-4.58, 2.75, 35.09], [-6.22, 1.06, 34.65], [-6.22, 4.02, 33.76], [-4.56, 5.75, 33.32], [-4.56, 2.14, 32.62], [-4.55, 4.46, 32.05], [-6.22, 0.22, 31.59], [-9.54, 2.95, 42.91], [-7.88, 1.49, 42.42], [-7.88, 5.06, 42.13], [-7.88, 2.81, 41.23], [-9.53, 1.04, 40.81], [-9.53, 4.01, 39.98], [-7.88, 5.7, 39.52], [-7.88, 2.11, 38.85], [-7.88, 4.4, 38.21], [-9.53, 0.2, 37.76], [-9.53, 3.15, 36.86], [-7.87, 1.46, 36.43], [-7.87, 5.06, 35.76], [-7.87, 2.75, 35.09], [-9.53, 1.06, 34.67], [-9.52, 4.0, 33.81], [-7.88, 5.75, 33.32], [-7.88, 2.14, 32.62], [-7.9, 4.46, 32.05], [-9.54, 0.17, 31.65], [-12.85, 2.95, 42.91], [-11.19, 1.49, 42.42], [-11.19, 5.06, 42.13], [-11.19, 2.81, 41.23], [-12.85, 1.04, 40.81], [-12.85, 4.01, 39.98], [-11.19, 5.7, 39.52], [-11.19, 2.11, 38.85], [-11.19, 4.4, 38.21], [-12.85, 0.2, 37.76], [-12.85, 3.15, 36.86], [-11.19, 1.45, 36.43], [-11.18, 5.05, 35.78], [-11.18, 2.73, 35.1], [-12.85, 1.05, 34.65], [-12.84, 3.98, 33.83], [-11.17, 5.74, 33.41], [-11.23, 2.1, 32.61], [-11.15, 4.45, 32.21], [-12.82, 5.88, 31.71]], "relaxed_positions_A": [[-12.42, 5.46, 8.14], [-10.35, 4.08, 7.49], [-10.35, 2.95, 9.67], [-12.42, 1.6, 9.74], [-12.42, 5.88, 11.83], [-10.35, 4.27, 11.79], [-10.35, 2.95, 13.88], [-12.42, 1.6, 13.88], [-12.42, 0.0, 15.95], [-10.35, 4.3, 15.95], [-10.35, 2.95, 18.02], [-12.42, 1.6, 18.02], [-12.42, 0.0, 20.09], [-10.35, 4.3, 20.09], [-10.35, 2.95, 22.16], [-12.42, 1.6, 22.16], [-12.42, 0.0, 24.23], [-10.35, 4.3, 24.23], [-10.37, 3.0, 26.34], [-12.39, 1.61, 26.33], [-12.33, 0.12, 28.49], [-10.34, 4.26, 28.52], [-9.66, 3.36, 30.86], [-12.5, 2.12, 30.33], [-8.28, 5.46, 8.14], [-6.21, 4.08, 7.49], [-6.21, 2.95, 9.67], [-8.28, 1.6, 9.74], [-8.28, 5.88, 11.83], [-6.21, 4.27, 11.79], [-6.21, 2.95, 13.88], [-8.28, 1.6, 13.88], [-8.28, 0.0, 15.95], [-6.21, 4.3, 15.95], [-6.21, 2.95, 18.02], [-8.28, 1.6, 18.02], [-8.28, 0.0, 20.09], [-6.21, 4.3, 20.09], [-6.21, 2.95, 22.16], [-8.28, 1.6, 22.16], [-8.28, 0.0, 24.23], [-6.21, 4.3, 24.23], [-6.21, 2.92, 26.3], [-8.31, 1.65, 26.22], [-8.27, 5.74, 28.07], [-6.22, 4.22, 28.41], [-6.22, 3.39, 30.84], [-8.01, 1.6, 29.99], [-4.14, 5.46, 8.14], [-2.07, 4.08, 7.49], [-2.07, 2.95, 9.67], [-4.14, 1.6, 9.74], [-4.14, 5.88, 11.83], [-2.07, 4.27, 11.79], [-2.07, 2.95, 13.88], [-4.14, 1.6, 13.88], [-4.14, 0.0, 15.95], [-2.07, 4.3, 15.95], [-2.07, 2.95, 18.02], [-4.14, 1.6, 18.02], [-4.14, 0.0, 20.09], [-2.07, 4.3, 20.09], [-2.07, 2.95, 22.16], [-4.14, 1.6, 22.16], [-4.14, 0.0, 24.23], [-2.07, 4.3, 24.23], [-2.06, 3.0, 26.34], [-4.12, 1.65, 26.22], [-4.16, 5.74, 28.07], [-2.09, 4.26, 28.52], [-2.77, 3.36, 30.86], [-4.43, 1.6, 29.99], [-0.0, 5.46, 8.14], [-14.49, 4.08, 7.49], [-14.49, 2.95, 9.67], [-16.56, 1.6, 9.74], [-16.55, 5.88, 11.83], [-14.49, 4.27, 11.79], [-14.49, 2.95, 13.88], [0.0, 1.6, 13.88], [0.0, 0.0, 15.95], [-14.49, 4.3, 15.95], [-14.49, 2.95, 18.02], [0.0, 1.6, 18.02], [0.0, 0.0, 20.09], [-14.49, 4.3, 20.09], [-14.49, 2.95, 22.16], [0.0, 1.6, 22.16], [0.0, 0.0, 24.23], [-14.49, 4.3, 24.23], [-14.49, 2.92, 26.26], [-0.04, 1.61, 26.33], [-0.1, 0.12, 28.49], [-14.5, 4.6, 28.04], [-14.5, 3.66, 30.22], [-16.5, 2.12, 30.32], [-16.16, 2.93, 42.95], [-14.5, 1.47, 42.47], [-14.5, 5.04, 42.18], [-14.5, 2.79, 41.27], [-16.16, 1.02, 40.85], [-16.16, 3.99, 40.03], [-14.5, 5.68, 39.57], [-14.5, 2.09, 38.89], [-14.5, 4.38, 38.25], [-16.16, 0.18, 37.81], [-16.16, 3.13, 36.91], [-14.5, 1.44, 36.45], [-14.5, 5.03, 35.81], [-14.5, 2.7, 35.13], [-16.16, 1.03, 34.68], [-16.16, 3.94, 33.86], [-14.5, 5.7, 33.41], [-14.5, 2.04, 32.46], [-14.5, 4.39, 32.23], [-16.2, 5.84, 31.74], [-2.91, 2.93, 42.95], [-1.25, 1.47, 42.47], [-1.25, 5.04, 42.18], [-1.25, 2.79, 41.27], [-2.91, 1.02, 40.85], [-2.91, 3.99, 40.03], [-1.25, 5.68, 39.57], [-1.25, 2.09, 38.89], [-1.25, 4.38, 38.25], [-2.91, 0.18, 37.81], [-2.91, 3.13, 36.91], [-1.25, 1.44, 36.46], [-1.26, 5.03, 35.82], [-1.27, 2.71, 35.14], [-2.92, 1.05, 34.7], [-2.93, 3.98, 33.83], [-1.28, 5.7, 33.45], [-1.22, 2.08, 32.63], [-1.31, 4.44, 32.2], [-2.91, 0.18, 31.69], [-6.22, 2.93, 42.95], [-4.57, 1.47, 42.47], [-4.57, 5.04, 42.18], [-4.57, 2.79, 41.27], [-6.22, 1.02, 40.85], [-6.22, 3.99, 40.03], [-4.56, 5.68, 39.57], [-4.56, 2.09, 38.89], [-4.56, 4.38, 38.25], [-6.22, 0.18, 37.81], [-6.22, 3.13, 36.91], [-4.57, 1.44, 36.46], [-4.57, 5.04, 35.81], [-4.58, 2.73, 35.13], [-6.22, 1.04, 34.68], [-6.22, 4.0, 33.79], [-4.56, 5.71, 33.37], [-4.56, 2.12, 32.67], [-4.55, 4.46, 32.05], [-6.22, 0.22, 31.6], [-9.53, 2.93, 42.95], [-7.88, 1.47, 42.47], [-7.88, 5.04, 42.18], [-7.88, 2.79, 41.27], [-9.53, 1.02, 40.85], [-9.53, 3.99, 40.03], [-7.88, 5.68, 39.57], [-7.88, 2.09, 38.89], [-7.88, 4.38, 38.25], [-9.53, 0.18, 37.81], [-9.53, 3.13, 36.91], [-7.87, 1.44, 36.46], [-7.87, 5.04, 35.81], [-7.86, 2.73, 35.13], [-9.52, 1.05, 34.7], [-9.51, 3.98, 33.83], [-7.88, 5.71, 33.37], [-7.88, 2.12, 32.67], [-7.88, 4.46, 32.05], [-9.53, 0.18, 31.69], [-12.85, 2.93, 42.95], [-11.19, 1.47, 42.47], [-11.19, 5.04, 42.18], [-11.19, 2.79, 41.27], [-12.84, 1.02, 40.85], [-12.84, 3.99, 40.03], [-11.19, 5.68, 39.57], [-11.19, 2.09, 38.89], [-11.19, 4.38, 38.25], [-12.84, 0.18, 37.81], [-12.84, 3.13, 36.91], [-11.19, 1.44, 36.46], [-11.18, 5.03, 35.82], [-11.17, 2.71, 35.14], [-12.84, 1.03, 34.68], [-12.84, 3.94, 33.86], [-11.16, 5.7, 33.45], [-11.22, 2.08, 32.63], [-11.13, 4.44, 32.2], [-12.8, 5.84, 31.74]], "largest_force_eV_per_A": 0.034}, "run_times": ["structure search with the learned potential PET-MAD and D3 (196 atoms): 997 s on 16 vCPUs (AMD EPYC).", "r²SCAN+rVV10 potentials and edges of a bulk crystal in our DFT code (4 atoms): 4 s on 16 vCPUs (AMD EPYC).", "HSE06 band edges of a bulk crystal in our DFT code (4 atoms): 7 s on 16 vCPUs (AMD EPYC).", "r²SCAN+rVV10 relaxation of a slab in our DFT code, 7 runs (96 to 196 atoms): 87 to 1,678 s each on 16 vCPUs (AMD EPYC).", "r²SCAN+rVV10 single point of a slab in our DFT code, 3 runs (196 atoms): 216 to 246 s each on 60 vCPUs (AMD EPYC).", "r²SCAN+rVV10 single point of a slab in our DFT code, 4 runs (96 to 100 atoms): 47 to 144 s each on 16 vCPUs (AMD EPYC, Intel Xeon)."]}